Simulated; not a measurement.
{"reaction": "Ru(C2H5)Cp(CO)2 + CH3CH2OH → Ru(CH3CH2O)Cp(CO)2 + C2H6", "what": "Protolysis in the gas: the CH3CH2O of CH3CH2OH takes the place of C2H5 on Ru, and that leaves with its H.", "abbreviations": {"Cp": "cyclopentadienyl, C5H5"}, "about": "One reaction of two uncharged molecules in the gas. The first is a precursor for atomic layer or chemical vapour deposition, a fragment of one or the product of its earlier exchanges, and the other a co-reactant, etchant, by-product or radical that it may meet. Such reactions run where doses overlap, and are only analogues of those on a surface. The reaction was listed by rule, so the same pair may react faster in another way, and its molecules may never have been made. Each is taken as a monomer, though some, such as BH3 and many of Al's, dimerise. Formulas show which atoms are joined, and no multiple bonds.", "method": {"program": "PySCF 2.15.1, in Gaussian basis sets with density fitting. Elements beyond Kr have scalar-relativistic core potentials, and lighter ones no relativity.", "search": "The learned potential OrbMol-v2 searched each molecule's shapes, conformers and spins. It sought the path from random guesses with the bonds half made, and by drawing the free molecules together, and followed each saddle down on both sides. Isomers of one complex are taken to interconvert freely.", "structures": "The lowest few forms of each molecule and the lowest path's saddles were relaxed in ωB97X-D3(BJ), in def2-TZVP with def2-SVP on C and H. So were that path's intermediates, and the reactants' complex and the deepest one where the potential binds them by over 34 kJ/mol, in one whole spin. That functional also gave the harmonic vibrations (by finite differences), the dipoles, the Mayer bond orders and the Hirshfeld charges, whose free atoms are spherical, spin-restricted Hartree–Fock ones.", "energies": "Single points on those structures in def2-TZVPD, with no counterpoise correction. ωB97M-V is the main method, and each molecule has the spin that is lowest in it. Open shells are unrestricted, and so is a singlet saddle, pair's complex or molecule with a partly filled d shell, where ωB97X-D3(BJ) finds that lower. Those states were tested for stability only in that functional, from which the others start. The d⁰ molecules of Cr, Ru and Os were tested too, unless a doubt says otherwise, but are taken as open shells only where all four functionals prefer that by 8 kJ/mol or more, since exact exchange favours it. Other singlet molecules are restricted and untested. r²SCAN has no exact exchange, and usually puts barriers too low. Spin–orbit coupling is left out, but for the levels of free O, OH and halogen atoms, which are from separate first-order PBE0 runs in our DFT code.", "thermal_terms": "Ideal gases at 1 bar, of rigid rotors with unscaled harmonic vibrations, each in one conformer. The entropy of modes under about 100 cm⁻¹ is damped by Grimme's formula. All the methods share these terms."}, "known_errors": ["Against measurements on small molecules, ωB97M-V missed three of our five marks. Its reaction enthalpies are off by 7 kJ/mol on average (8%) in 27 cases with no transition metal, which passed, and by 20 (24%) in 14 with one, which missed. Its 16 rates of abstraction are off threefold on average, which passed. Its 12 other rates are off twentyfold, and their changes between like cases by 106%, which missed. The worst are its only two of transition metals: Ti(NMe2)4 with NH3 is ten million times too slow, for no known reason, and Fe(CO)4 with H2, which changes spin, 20,000 times too fast. Its 20 activation energies are off by 7 kJ/mol (42%), which missed. In that order CCSD(T), which lacks that Ti case, is off by 6%, 16%, elevenfold, eightfold and 21%. Four more cases have no calculated rate. Nearly all the rates are of silanes and germanes, and none is of Mo, W, Ru, Rh or Ir, nor of an exchange between centres, a silylation, an addition to an oxo or a transfer of O.", "In 47 random cases with a rate, most of them small, a separate search from other random starts gave one over ten times higher in 1 (2%), by 300,000 times, and over ten times lower in 2.", "DFT refines only the potential's lowest saddle for a stage, unless that fails. "], "molecules": {"Ru(C2H5)Cp(CO)2": {"spin": "singlet", "reacting_bonds": ["Ru–C 2.13 Å, order 0.91"], "charges_e": ["Ru +0.33"], "dipole_D": 2.94, "symmetry_number": 1}, "CH3CH2OH": {"spin": "singlet", "reacting_bonds": ["H–O 0.96 Å, order 0.98"], "dipole_D": 1.66, "symmetry_number": 1}, "Ru(CH3CH2O)Cp(CO)2": {"spin": "singlet", "reacting_bonds": ["Ru–O 2.01 Å, order 0.76"], "charges_e": ["Ru +0.39"], "dipole_D": 3.71, "symmetry_number": 1}, "C2H6": {"spin": "singlet", "reacting_bonds": ["H–C 1.10 Å, order 0.98"], "dipole_D": 0.0, "symmetry_number": 6}}, "reaction_enthalpy_at_298_K_kJ_mol": {"ωB97M-V": 8.7, "PW6B95-D3(BJ)": 4.7, "PBE0-D3(BJ)": 12.4, "r²SCAN-D4": -2.7, "range": "15.1 kJ/mol, of values near zero", "signs": "differ"}, "of_which_zero_point_kJ_mol": -3.6, "reaction_entropy_at_298_K_J_mol_K": -20.7, "ωB97M-V_reaction_free_energy_at_1_bar_kJ_mol": {"100 °C": 16.9, "200 °C": 19.7, "300 °C": 22.6, "400 °C": 25.7}, "run_times": ["search over shapes, conformers and spins, with the learned potential OrbMol-v2, 4 runs (8 to 23 atoms): 12 to 288 s each on 4 vCPUs (AMD EPYC, Intel Xeon).", "ωB97X-D3(BJ) relaxations and vibrations, and single points in four functionals, in PySCF (22 atoms): 4,046 s on 8 vCPUs (AMD EPYC).", "ωB97X-D3(BJ) relaxations and vibrations, and single points in four functionals, in PySCF, 2 runs (8 to 9 atoms): 34 to 112 s each on 4 vCPUs (AMD EPYC, Intel Xeon).", "ωB97X-D3(BJ) relaxations and vibrations, and single points in four functionals, in PySCF (23 atoms): 4,235 s on 16 vCPUs (AMD EPYC).", "search for a reaction's path, with the learned potential OrbMol-v2, 3 runs (31 atoms): 1,622 to 2,749 s each on 16 vCPUs (AMD EPYC).", "ωB97X-D3(BJ) saddle search and vibrations, and single points in four functionals, in PySCF (31 atoms): 3,985 s on 16 vCPUs (AMD EPYC)."]}